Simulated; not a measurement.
{"reaction": "MoO2I2 + Si2H6 → Mo(SiH3O)2I2", "what": "[3+2] addition in the gas: the Si–SiH3 bond of Si2H6 splits between two oxo ligands, which reduces the Mo.", "about": "One reaction of two uncharged molecules in the gas. The first is a precursor for atomic layer or chemical vapour deposition, a fragment of one or the product of its earlier exchanges, and the other a co-reactant, etchant, by-product or radical that it may meet. Such reactions run where doses overlap, and are only analogues of those on a surface. The reaction was listed by rule, so the same pair may react faster in another way, and its molecules may never have been made. Each is taken as a monomer, though some, such as BH3 and many of Al's, dimerise. Formulas show which atoms are joined, and no multiple bonds.", "method": {"program": "PySCF 2.15.1, in Gaussian basis sets with density fitting. Elements beyond Kr have scalar-relativistic core potentials, and lighter ones no relativity.", "search": "The learned potential OrbMol-v2 searched each molecule's shapes, conformers and spins. It sought the path from random guesses with the bonds half made, and by drawing the free molecules together, and followed each saddle down on both sides. Isomers of one complex are taken to interconvert freely.", "structures": "The lowest few forms of each molecule and the lowest path's saddles were relaxed in ωB97X-D3(BJ), in def2-TZVP with def2-SVP on C and H. So were that path's intermediates, and the reactants' complex and the deepest one where the potential binds them by over 34 kJ/mol, in one whole spin. That functional also gave the harmonic vibrations (by finite differences), the dipoles, the Mayer bond orders and the Hirshfeld charges, whose free atoms are spherical, spin-restricted Hartree–Fock ones.", "energies": "Single points on those structures in def2-TZVPD, with no counterpoise correction. ωB97M-V is the main method, and each molecule has the spin that is lowest in it. Open shells are unrestricted, and so is a singlet saddle, pair's complex or molecule with a partly filled d shell, where ωB97X-D3(BJ) finds that lower. Those states were tested for stability only in that functional, from which the others start. The d⁰ molecules of Cr, Ru and Os were tested too, unless a doubt says otherwise, but are taken as open shells only where all four functionals prefer that by 8 kJ/mol or more, since exact exchange favours it. Other singlet molecules are restricted and untested. r²SCAN has no exact exchange, and usually puts barriers too low. Spin–orbit coupling is left out, but for the levels of free O, OH and halogen atoms, which are from separate first-order PBE0 runs in our DFT code.", "thermal_terms": "Ideal gases at 1 bar, of rigid rotors with unscaled harmonic vibrations, each in one conformer. The entropy of modes under about 100 cm⁻¹ is damped by Grimme's formula. All the methods share these terms."}, "known_errors": ["Against measurements on small molecules, ωB97M-V missed three of our five marks. Its reaction enthalpies are off by 7 kJ/mol on average (8%) in 27 cases with no transition metal, which passed, and by 20 (24%) in 14 with one, which missed. Its 16 rates of abstraction are off threefold on average, which passed. Its 12 other rates are off twentyfold, and their changes between like cases by 106%, which missed. The worst are its only two of transition metals: Ti(NMe2)4 with NH3 is ten million times too slow, for no known reason, and Fe(CO)4 with H2, which changes spin, 20,000 times too fast. Its 20 activation energies are off by 7 kJ/mol (42%), which missed. In that order CCSD(T), which lacks that Ti case, is off by 6%, 16%, elevenfold, eightfold and 21%. Four more cases have no calculated rate. Nearly all the rates are of silanes and germanes, and none is of Mo, W, Ru, Rh or Ir, nor of an exchange between centres, a silylation, an addition to an oxo or a transfer of O.", "In 47 random cases with a rate, most of them small, a separate search from other random starts gave one over ten times higher in 1 (2%), by 300,000 times, and over ten times lower in 2.", "DFT refines only the potential's lowest saddle for a stage, unless that fails. "], "molecules": {"MoO2I2": {"spin": "singlet", "charges_e": ["Mo +0.75"], "dipole_D": 1.74, "symmetry_number": 2}, "Si2H6": {"spin": "singlet", "reacting_bonds": ["Si–Si 2.33 Å, order 0.95"], "charges_e": ["Si +0.20"], "dipole_D": 0.0, "symmetry_number": 6}, "Mo(SiH3O)2I2": {"spin": "triplet", "other_spins_over_it_kJ_mol": {"singlet, as one determinant that mixes spins (⟨S²⟩ is 0.78 in ωB97M-V), so the pure spin's gap can be twice this": {"ωB97M-V": 28.8, "PW6B95-D3(BJ)": 27.3, "PBE0-D3(BJ)": 30.8, "r²SCAN-D4": 37.2}}, "reacting_bonds": ["Si–O 1.67 Å, order 0.99"], "charges_e": ["Mo +0.67", "Si +0.38", "Si +0.38"], "dipole_D": 1.46, "symmetry_number": 1}}, "the_parted_bond_in_the_product": "Si–Si 5.50 Å, order 0.00", "reaction_enthalpy_at_298_K_kJ_mol": {"ωB97M-V": -211.0, "PW6B95-D3(BJ)": -186.0, "PBE0-D3(BJ)": -171.8, "r²SCAN-D4": -134.4, "range": "76.6 kJ/mol, 44% of their mean size", "signs": "agree"}, "of_which_zero_point_kJ_mol": 9.6, "reaction_entropy_at_298_K_J_mol_K": -140.1, "ωB97M-V_reaction_free_energy_at_1_bar_kJ_mol": {"100 °C": -157.3, "200 °C": -141.1, "300 °C": -124.7, "400 °C": -108.2}, "paths": [{"whole_spin": "singlet", "tries": 240, "path": "None was found, which doesn't show that the reaction is slow."}, {"whole_spin": "triplet", "tries": 240, "path": "None was found, which doesn't show that the reaction is slow."}], "run_times": ["search over shapes, conformers and spins, with the learned potential OrbMol-v2, 3 runs (5 to 13 atoms): 16 to 63 s each on 4 vCPUs (AMD EPYC, Intel Xeon).", "ωB97X-D3(BJ) relaxations and vibrations, and single points in four functionals, in PySCF (5 atoms): 438 s on 8 vCPUs (AMD EPYC).", "ωB97X-D3(BJ) relaxations and vibrations, and single points in four functionals, in PySCF (8 atoms): 60 s on 4 vCPUs (AMD EPYC).", "ωB97X-D3(BJ) relaxations and vibrations, and single points in four functionals, in PySCF (13 atoms): 5,668 s on 16 vCPUs (AMD EPYC).", "search for a reaction's path, with the learned potential OrbMol-v2, 4 runs (13 atoms): 316 to 524 s each on 16 vCPUs (AMD EPYC, Intel Xeon)."]}